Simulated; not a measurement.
{"subject": "Segregation of N to the Σ3 (112)[1-10] symmetric tilt boundary of Ta (bcc)", "series": ["Guests at the Σ3 (112)[1-10] symmetric tilt boundary of Ta (bcc), in which the guest changes", "N at the grain boundaries of Ta (bcc), in which the boundary changes", "N at the Σ3 (112)[1-10] symmetric tilt boundary of bcc metals, in which the host changes"], "method": "Plane-wave PAW r²SCAN, at a cutoff of 510 eV, with no spin–orbit coupling, zero-point energy or entropy. The periodic cell has 108 sites and one guest for every 0.80 nm² of the boundary, 9.3 Å from its images. Its size is fixed, and its second boundary, whose atoms are held, is 12.2 Å away. The learned potential PET-MAD proposed forms at the boundary from 42 starts. r²SCAN relaxed 7 of those forms, mostly the likeliest to be lowest. The perfect crystal, in a cell of 128 sites, was searched likewise. The starts had the guest both on sites and in holes, and an atom that it replaces goes to the perfect crystal. A guest beside a vacancy wasn't tried, and a large one may lie lower there. Relaxations ran to 0.015 eV/Å, looser than the program's default, on 5 k-points with a Gaussian smearing of 0.25 eV. Each energy is a single point on 30 k-points, at a smearing of 0.15 eV, with a search for lower electronic states, extrapolated to no smearing. In those the program solves a few k-points and interpolates to the rest, which isn't its default, and the search's trials take a coarser mesh. The other cells' meshes are about as dense. The other methods are such single points on r²SCAN's lowest structures, scaled to their own volume of Ta: PBEsol (480 eV, lengths × 0.9924) and RPBE (480 eV, lengths × 1.0104). Neighbours are an element's atoms up to 1.25 times as far as its nearest. A segregation energy is a form's energy less that of the guest's lowest form in the perfect crystal, so a negative one means that the boundary binds it. Whether the guest would dissolve or precipitate isn't tested.", "known_errors": "In our tests on 14 cases in metals, twice the area moved the lowest segregation energy by 0.04 eV on average (6% of the mean size, and at most 0.20 eV), and the change in the work of separation by 0.05 eV on average (5% of the mean size, and at most 0.39 eV). Harder searches on other potentials found a form over 0.05 eV lower, in the bulk or at the boundary, in none of 40 random cases, and on the faces in 1 of 40.", "lab_check": "This sort missed its lab check, of segregation energies in metals. Differences between guests' enthalpies in one metal were off by 0.43 eV, or 139% of their measured size. The median of three of our higher-energy boundaries stood for a polycrystal. Ours is the lowest site's energy at 0 K, while a measurement is made hot, and averages over many sites.", "clean_boundary": {"method": "r²SCAN", "crystal": "bcc", "sigma": 3, "disorientation_deg": 60.0, "energy_J_m2": 0.256, "excess_volume_A": 0.04, "work_of_separation_J_m2": 5.55, "roomiest_hole_radius_A": 1.9, "roomiest_hole_radius_in_the_bulk_A": 1.85, "repeat_in_coincidence_cells": 1, "found_by": "A search of 3,547 trials on interatomic potentials, ranked by the learned PET-MAD, varied the grains' slide, the boundary's number of atoms and its repeat, at the crystal's composition. r²SCAN relaxed the lowest candidates, and this is the lowest of those that ended soundly, or the simplest that ties with it."}, "in_the_perfect_crystal": [{"form": "interstitial", "r²SCAN": {"nearest_site_of_the_clean_cell_A": 1.65, "guest_to_neighbours_A": {"Ta": [2.02, 2.02, 2.22, 2.23, 2.23, 2.23]}, "guest_Voronoi_volume_A3": 10.0, "largest_move_of_the_host_A": 0.37, "guest_Bader_charge_e": -1.84}}], "at_the_boundary": [{"form": "interstitial, 0.7 Å from the plane", "such_places_per_nm2": 14.95, "r²SCAN": {"nearest_site_of_the_clean_cell_A": 1.73, "guest_to_neighbours_A": {"Ta": [2.05, 2.07, 2.14, 2.17, 2.25, 2.25]}, "guest_Voronoi_volume_A3": 10.0, "largest_move_of_the_host_A": 0.34, "guest_Bader_charge_e": -1.84, "segregation_energy_eV": -0.39}}, {"form": "interstitial, 1.3 Å from the plane", "such_places_per_nm2": 29.9, "r²SCAN": {"nearest_site_of_the_clean_cell_A": 1.68, "guest_to_neighbours_A": {"Ta": [2.03, 2.04, 2.19, 2.23, 2.24, 2.25]}, "guest_Voronoi_volume_A3": 10.1, "largest_move_of_the_host_A": 0.35, "guest_Bader_charge_e": -1.83, "segregation_energy_eV": -0.11}}, {"form": "interstitial, 2.7 Å from the plane", "such_places_per_nm2": 29.9, "r²SCAN": {"nearest_site_of_the_clean_cell_A": 1.58, "guest_to_neighbours_A": {"Ta": [2.02, 2.03, 2.21, 2.23, 2.24, 2.24]}, "guest_Voronoi_volume_A3": 10.0, "largest_move_of_the_host_A": 0.45, "guest_Bader_charge_e": -1.83, "segregation_energy_eV": 0.09}}, {"form": "interstitial, 4.1 Å from the plane", "such_places_per_nm2": 29.9, "r²SCAN": {"nearest_site_of_the_clean_cell_A": 1.61, "guest_to_neighbours_A": {"Ta": [2.01, 2.02, 2.22, 2.22, 2.24, 2.24]}, "guest_Voronoi_volume_A3": 10.0, "largest_move_of_the_host_A": 0.4, "guest_Bader_charge_e": -1.83, "segregation_energy_eV": 0.13}}, {"form": "interstitial, 3.4 Å from the plane", "such_places_per_nm2": 14.95, "r²SCAN": {"nearest_site_of_the_clean_cell_A": 1.63, "guest_to_neighbours_A": {"Ta": [2.01, 2.02, 2.2, 2.22, 2.24, 2.24]}, "guest_Voronoi_volume_A3": 10.0, "largest_move_of_the_host_A": 0.39, "guest_Bader_charge_e": -1.84, "segregation_energy_eV": 0.18}}, {"form": "interstitial, 2.0 Å from the plane", "such_places_per_nm2": 14.95, "r²SCAN": {"nearest_site_of_the_clean_cell_A": 1.6, "guest_to_neighbours_A": {"Ta": [2.0, 2.01, 2.22, 2.24, 2.24, 2.27]}, "guest_Voronoi_volume_A3": 10.1, "largest_move_of_the_host_A": 0.42, "guest_Bader_charge_e": -1.82, "segregation_energy_eV": 0.27}}], "lowest_form": {"segregation_energy_eV": {"r²SCAN": -0.39, "PBEsol": -0.42, "RPBE": -0.38}, "agreement": "The methods agree on the sign. In r²SCAN, PBEsol and RPBE the boundary binds the guest. They span 0.04 eV, or 10% of the largest."}, "cohesion": {"method": "The cell is parted at the weakest cut that was found for the clean boundary (others may be as weak) by 13 Å of vacuum, with a dipole correction, and relaxed. The change in the work of separation is the guest's energy on the faces less that in its lowest form at the boundary (Rice and Wang's measure), so a positive one strengthens it and a negative one embrittles it. This is ideal brittle parting, with no plasticity, and it matters only as far as the guest gathers there. r²SCAN relaxed 6 of the potential's forms on the faces.", "lab_check": "This sort passed its lab check, of the sign of a guest's effect on cohesion in metals. Most of those measurements are loose, and the size of the change is unchecked.", "doubts": ["Some of these results are doubtful; see the notes after them."], "with_the_guest_in_its_lowest_form_on_or_just_under_either_face": {"form": "added, 0.2 Å beyond the outermost plane of a face", "r²SCAN": {"guest_to_neighbours_A": {"Ta": [2.06, 2.06, 2.09, 2.11]}, "largest_move_of_the_host_A": 0.33, "guest_Bader_charge_e": -1.64, "change_in_work_function_eV": -0.12, "segregation_energy_eV": -0.32}, "change_in_work_of_separation_eV_per_guest": {"r²SCAN": 0.07, "PBEsol": 0.14, "RPBE": -0.09}, "at_this_coverage": {"r²SCAN": {"J_m2": 0.01, "percent_of_the_clean_work": 0.3}}, "agreement": "The methods disagree on the sign. In RPBE it lowers the work of separation of the boundary. In r²SCAN and PBEsol it raises the work of separation of the boundary. They span 0.23 eV, or 164% of the largest."}, "with_the_guest_left_where_that_cut_finds_it": "the same form", "notes_on_the_results": {"doubts": ["In r²SCAN, on the faces, the cell without the guest is magnetic, which may be an artefact."]}}, "structure": {"about": "The lowest form at the boundary, relaxed in r²SCAN, in Å, from the guest outwards. The boundary is normal to z.", "cell": [[9.347, 0.0, 0.0], [4.674, 8.586, 0.0], [0.0, 0.0, 24.359]], "atoms": "N 0.00 0.00 0.00; Ta 0.00 -1.37 1.53; Ta 0.00 1.27 -1.63; Ta 0.00 1.64 1.38; Ta 0.00 -1.68 -1.37; Ta 2.25 0.17 -0.02; Ta -2.25 0.17 -0.02; Ta -2.33 -2.69 0.01; Ta 2.33 -2.69 0.01; Ta 2.36 -0.44 2.77; Ta -2.36 -0.44 2.77; Ta 2.33 -0.82 -2.75; Ta -2.33 -0.82 -2.75; Ta -2.34 3.06 -0.01; Ta 2.34 3.05 -0.01; Ta 0.00 0.53 4.06; Ta 0.00 0.13 -4.15; Ta -2.38 2.06 -2.76; Ta 2.38 2.07 -2.76; Ta 0.00 4.03 -1.41; Ta 2.34 2.42 2.74; Ta -2.34 2.42 2.74; Ta 0.00 -4.21 1.36; Ta 0.00 -2.37 4.14; Ta 2.32 -3.30 2.76; Ta -2.32 -3.30 2.76; Ta 0.00 -2.72 -4.09; Ta 4.67 1.07 -1.41; Ta -4.68 -1.26 1.34; Ta 0.00 3.01 -4.09; Ta 4.67 1.56 1.33; Ta -2.31 -3.67 -2.72; Ta 2.31 -3.67 -2.72; Ta -4.67 -1.76 -1.41; Ta 0.00 3.38 4.05; Ta 2.34 1.10 -5.45; Ta -2.35 1.09 -5.45; Ta 2.34 1.49 5.41; Ta 2.34 -1.37 5.44; Ta -2.34 1.49 5.41; Ta -2.35 -1.38 5.44; Ta 2.33 -1.77 -5.44; Ta -2.34 -1.77 -5.44; Ta 4.67 0.13 -4.08; Ta 4.67 0.51 4.07; Ta 4.67 3.95 -1.40; Ta -4.67 -4.08 1.36; Ta -4.67 -2.34 4.07; Ta -4.68 -2.72 -4.06; Ta 0.00 -0.41 6.78; Ta -0.01 -0.83 -6.80; Ta 4.67 3.01 -4.08; Ta 4.67 3.36 4.07; Ta -0.01 2.04 -6.80; Ta 2.34 3.96 -5.43; Ta -2.35 3.96 -5.43; Ta 0.00 2.45 6.76; Ta 2.34 -4.24 5.42; Ta -2.35 -4.24 5.42; Ta -0.01 -3.28 6.78; Ta -0.01 -3.69 -6.79; Ta -4.68 -0.42 6.77; Ta -4.68 -0.83 -6.78; Ta 2.33 0.55 8.12; Ta 2.34 0.13 -8.14; Ta -2.35 0.55 8.12; Ta -2.35 0.13 -8.14; Ta 4.67 2.03 -6.79; Ta 4.67 2.44 6.77; Ta 2.33 -2.31 8.12; Ta -2.35 -2.31 8.12; Ta -4.68 -3.28 6.78; Ta 2.33 -2.73 -8.13; Ta -2.35 -2.73 -8.13; Ta 2.33 2.99 -8.14; Ta -2.35 2.99 -8.14; Ta -4.68 -3.69 -6.77; Ta 2.33 3.41 8.12; Ta -2.34 3.41 8.12; Ta -0.01 1.07 -9.44; Ta -0.01 -1.34 9.47; Ta -0.01 1.52 9.46; Ta -0.01 -1.80 -9.44; Ta -0.01 3.93 -9.44; Ta -0.01 -4.21 9.47; Ta 4.66 1.07 -9.45; Ta -4.68 -1.34 9.47; Ta 4.66 1.52 9.46; Ta -4.68 -1.79 -9.44; Ta 2.33 -0.39 10.78; Ta -2.35 -0.39 10.78; Ta 2.33 -0.96 -10.84; Ta -2.35 -0.96 -10.84; Ta 4.67 3.93 -9.44; Ta 2.33 1.90 -10.84; Ta -2.35 1.90 -10.84; Ta 2.33 2.47 10.77; Ta -2.35 2.47 10.77; Ta -4.68 -4.21 9.47; Ta 2.33 -3.25 10.78; Ta -2.35 -3.25 10.78; Ta 2.33 -3.82 -10.84; Ta -2.35 -3.82 -10.84; Ta -0.01 0.47 12.17; Ta -0.01 -2.39 12.17; Ta -0.01 3.34 12.17; Ta 4.67 0.47 12.17; Ta -4.68 -2.39 12.17; Ta 4.67 3.34 12.17"}, "run_times": ["relaxations with the learned potential PET-MAD, which propose the guest's sites, 4 runs (108 to 128 atoms): 55 to 113 s each on 16 vCPUs (AMD EPYC, Intel Xeon).", "r²SCAN relaxation, 3 runs (108 to 128 atoms): 510 to 529 s each on 8 vCPUs (AMD EPYC 9755, Intel Xeon).", "r²SCAN relaxation, in which at least one calculation stopped for want of memory, 9 runs: 477 to 1,822 s each on 8 vCPUs (AMD EPYC, Intel Xeon).", "r²SCAN relaxation, 8 runs (109 to 129 atoms): 312 to 1,164 s each on 16 vCPUs (AMD EPYC, AMD EPYC 9755, Intel Xeon, Intel Xeon 6975P-C).", "r²SCAN single point, with a search for lower electronic states, in the DFT code, 3 runs (108 to 129 atoms): 1,024 to 1,845 s each on 16 vCPUs (Intel Xeon, Intel Xeon 6975P-C).", "PBEsol stresses of the perfect crystal, for its lattice, in the DFT code (1 atoms): 38 s on 16 vCPUs (Intel Xeon).", "PBEsol single point, with a search for lower electronic states, in the DFT code, 5 runs (108 to 129 atoms): 20 to 57 s each on one H100.", "PBEsol single point, with a search for lower electronic states, in the DFT code (128 atoms): 500 s on 16 vCPUs (AMD EPYC 9755).", "RPBE stresses of the perfect crystal, for its lattice, in the DFT code (1 atoms): 9 s on 16 vCPUs (Intel Xeon).", "RPBE single point, with a search for lower electronic states, in the DFT code, 5 runs (108 to 129 atoms): 25 to 88 s each on one H100.", "RPBE single point, with a search for lower electronic states, in the DFT code (128 atoms): 591 s on 16 vCPUs (AMD EPYC 9755).", "r²SCAN relaxation, 12 runs (107 to 109 atoms): 18 to 100 s each on one H100.", "r²SCAN single point, with a search for lower electronic states, in the DFT code, 10 runs (108 to 109 atoms): 64 to 298 s each on one H100.", "PBEsol single point, with a search for lower electronic states, in the DFT code, in which at least one calculation stopped for want of memory, 2 runs: 186 to 194 s each on 16 vCPUs (AMD EPYC).", "RPBE single point, with a search for lower electronic states, in the DFT code, in which at least one calculation stopped for want of memory: 317 s on 16 vCPUs (AMD EPYC 9755)."]}